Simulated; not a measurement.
{"film": "amorphous In–Zn oxide (In:Zn = 1:5)", "defect": "one added F", "series": "Added F atoms in amorphous In–Zn oxide (In:Zn = 1:5), from site to site", "method": "Plane-wave PAW DFT in our DFT code, at the one k-point (¼, ¼, ¼) and at the film's own fixed lattice. r²SCAN found the structures, with the middle of a smooth cutoff at 330 eV in the searches and then at 540 eV. HSE06, DD-PBE0 and HISS are single points at those structures, at 510 eV. DD-PBE0 has 1/ε∞ = 0.253 of exact exchange, by the film's calculated ε∞, and HISS is a double range-separated hybrid. An even number of electrons was relaxed without spin, and then tested for a lower magnetic state in r²SCAN, but not in the hybrids. \"HSE06, relaxed\" is no single point, but has each structure converged again in HSE06. At each charge DFT relaxed starting structures about the site. Where a first round of those gave a form of the wanted sort, with an even number of electrons, a learned potential proposed more. The lowest form of that sort was taken, which needn't be the lowest in the cell. Where hops were searched, it then settled, step by step, into any lower minimum that it reaches with its charge kept, either over less than 0.2 eV or, if that minimum is no hop away, by a way no higher than its lowest hop. The film wasn't annealed about it. Only the ion F⁻ was searched, between the film's atoms or in the place of an O that it pushes out. The first starts lay within about 3.5 Å of the chosen O, and were followed wherever they relaxed to. A hop moves the defect by over 1.5 Å, or changes which anions are bonded to each other. It keeps its charge all the way, and in r²SCAN has a barrier back of at least 0.15 eV. Ways on which the charge leaves for a band weren't aimed at, and don't count. A move of under 2.5 Å counts only if the ion both loses a metal and gains one. Changing places with an O was hardly searched. A hop may only cross the void that it's in, and leaving that can take several times as much, so the lowest doesn't show how mobile it is. A hop's barrier is r²SCAN's highest saddle over the start, with no zero-point energy or correction for images. Where it has several, those within 0.1 eV of that one were tested too, and some lower ones, as where its prefactor is large. Its rate adds the waiting time over any of them that lengthens the wait by a quarter or more in some method. An untested one may still be the slowest. A rate is along that one way, and counts no time in any minimum but the start. A hop's end may fall further. A single hop may be undone, so these aren't the activation energies of diffusion. Climbing-image nudged elastic bands (NEBs) ran towards the likeliest neighbouring minima. A saddle was sought at each hump, and any that converged was relaxed down both sides, until saddles, or NEBs with no hump, joined the two ends, or a few rounds had run. The lowest hops found are given, with each sort of end in turn. Rates are from harmonic transition-state theory with quantum modes and no thermal expansion, times Skodje and Truhlar's tunnelling factor for a parabolic barrier. A prefactor is one saddle's rate divided by exp(−barrier/kT), so it includes the zero-point energy, which the barrier leaves out. Every method's rate has r²SCAN's prefactor, in which any other mode within 15 cm⁻¹ of zero counts as 15. The modes are the whole cell's, at the lower cutoff. Structures and charges are r²SCAN's. A way that was still unjoined after a few rounds of NEBs was dropped, unless those put it under every joined hop, in which case more were run. In, Ga and Zn count as bonded to O, F or N within 2.65, 2.35 and 2.5 Å, and to Cl within 0.35 more. Two anions are bonded within 2.1 Å, or 2.3 with Cl. A metal's count of O leaves out an added O₂. Its bond to O is broken or made if it passes that length by 0.15 Å on both sides.", "film's_making": "The film is modelled by 6 cubic, periodic and stoichiometric cells of 150 atoms, with no surface and no hydrogen of their own. A learned potential cooled each from a melt, at 30 K/ps from 1,900 to 700 K, at no pressure. Most compositions were cooled more slowly, but those like this one then tend to crystallise. 2 more of this film's cells were dropped for beginning to crystallise. r²SCAN relaxed the cells to zero pressure, though a cube keeps a shear stress of about 1 GPa, and aged them: it put a vacancy (neutral, and +2) or a proton at each O, or a hydride beside each metal atom, relaxed, undid that and relaxed again, and kept any form that was over 0.04 eV lower with no O–O or metal–metal bond. A wider search can still find lower ones. A sputtered or ALD film isn't made so, and its structure may differ.", "known_errors": "At 14 sites of seven such defects in two compositions, r²SCAN's search was repeated with about twice the starts and paths. Two, of F and Cl in an O's place, found lower starts and hadn't ended. Of the others' 14 lowest barriers, eight stayed within 0.05 eV, and six fell, by 3 to 23%, so a lower hop is often missed. Converged again in cells four times as large, in r²SCAN at the lower cutoff, 13 barriers moved by 0.06 eV (root mean square; 4% of their mean), and one of them by about 20%. Another, which moves 26 atoms, didn't converge there. At the same structures, 94 r²SCAN barriers, none of them O₂'s, differed in VASP by 0.05 eV (root mean square; 4% of their mean), and the oxide ion's by 9%. Against the RPA at the same structures, 131 barriers of F, Cl, N₂ and the oxide ion differed by 8% in r²SCAN, 4% in HSE06, 5% in DD-PBE0 and 14% in HISS (root mean squares, over their mean of 1.3 eV). These defects' prefactors weren't tested, and nor was the harmonic approximation.", "lab_check": "We know of no measured barrier or rate that is surely this defect's, so these values are unchecked.", "cell": {"atoms": "In12 Zn60 O78", "side_Å": 12.24, "film's_density_g/cm³": 5.92}, "site": "cell 3, site 145, an O that was chosen at random, apart from its cell's others", "charges": [{"charge": "−1", "start": {"it_is": "a fluoride ion", "its_anions": [{"atom": "F", "its_metals_(and_how_many_O_each_has)": "Zn at 1.99 Å (3 O), Zn at 2.01 Å (3 O), Zn at 2.17 Å (3 O)", "Bader_charge_e": -0.79}]}, "search": "21 relaxations at neighbouring places, 33 NEBs and 24 saddles, some of which may be the same", "hops": [{"hop": "F moves to another place", "its_move_Å": 1.78, "its_metals": {"kept": "Zn", "lost": "Zn2", "gained": "Zn2"}, "saddles_on_the_way": 2, "at_the_highest": "a rearrangement on the way", "film's_change": {"furthest_move": "F by 1.78 Å", "move_over_0.5_Å": "1 F, 1 O, 1 Zn and 1 In", "bonds_broken": "1 In–O and 2 Zn–O", "bonds_made": "1 In–O and 3 Zn–O"}, "saddle": {"its_unstable_mode_moves_most": "O", "its_anions": [{"atom": "F", "its_metals_(and_how_many_O_each_has)": "Zn at 2.03 Å (3 O), Zn at 2.18 Å (5 O), Zn at 2.39 Å (4 O)", "Bader_charge_e": -0.81}], "moving_O's_metals": "Zn at 1.88 Å (3 O), Zn at 2.00 Å (4 O), In at 2.17 Å (6 O)", "atoms_within_3.5_Å_of_the_moving_O_xyz": "O 0.00 0.00 0.00; Zn -0.47 0.91 1.58; Zn 0.82 -1.78 0.40; In -0.46 0.72 -1.99; Zn 2.15 1.40 1.06; F 0.30 -0.47 2.86; O 0.43 2.74 1.02; O 2.19 -1.89 -0.96; O -0.35 -1.45 -2.74; Zn -2.27 -2.19 0.38; O -0.65 -3.14 -0.01; O 1.52 0.80 -2.86; O -2.57 0.56 -2.19; O -0.75 2.85 -1.78; Zn 1.65 -1.24 -2.77", "imaginary_wavenumber_cm⁻¹": 67}, "end": {"it_is": "a fluoride ion", "its_anions": [{"atom": "F", "its_metals_(and_how_many_O_each_has)": "Zn at 2.08 Å (3 O), Zn at 2.16 Å (5 O), Zn at 2.34 Å (4 O)", "Bader_charge_e": -0.81}]}, "end_over_the_start_eV": {"r²SCAN": 0.58, "HSE06": 0.74, "DD-PBE0": 0.74, "HISS": 0.92, "HSE06, relaxed": 0.74}, "barrier_eV": {"r²SCAN": 0.74, "HSE06": 0.88, "DD-PBE0": 0.88, "HISS": 1.04, "HSE06, relaxed": 0.88}, "barrier's_range_across_methods": {"eV": 0.3, "percent_of_their_mean": 34}, "zero-point_change_eV": -0.05, "rates": {"100 °C": {"prefactor_THz": 71.0, "log10_of_the_rate_per_second": {"r²SCAN": 3.9, "HSE06": 2.0, "DD-PBE0": 2.0, "HISS": -0.2, "HSE06, relaxed": 2.0}, "range_in_decades": 4.1}, "250 °C": {"prefactor_THz": 63.0, "log10_of_the_rate_per_second": {"r²SCAN": 6.7, "HSE06": 5.4, "DD-PBE0": 5.3, "HISS": 3.8, "HSE06, relaxed": 5.4}, "range_in_decades": 2.9}, "400 °C": {"prefactor_THz": 59.0, "log10_of_the_rate_per_second": {"r²SCAN": 8.2, "HSE06": 7.2, "DD-PBE0": 7.2, "HISS": 6.0, "HSE06, relaxed": 7.2}, "range_in_decades": 2.3}}}, {"hop": "F moves to another place", "its_move_Å": 2.2, "its_metals": {"kept": "Zn", "lost": "Zn2", "gained": "InZn"}, "saddles_on_the_way": 2, "film's_change": {"furthest_move": "F by 2.20 Å", "move_over_0.5_Å": "1 F, 2 O and 5 Zn", "bonds_broken": "6 Zn–O", "bonds_made": "7 Zn–O"}, "saddle": {"its_unstable_mode_moves_most": "O", "its_anions": [{"atom": "F", "its_metals_(and_how_many_O_each_has)": "Zn at 1.98 Å (4 O), In at 2.29 Å (6 O)", "Bader_charge_e": -0.8}], "moving_O's_metals": "Zn at 1.96 Å (4 O), Zn at 2.00 Å (4 O), In at 2.31 Å (6 O), Zn at 2.32 Å (5 O)", "atoms_within_3.5_Å_of_the_moving_O_xyz": "O 0.00 0.00 0.00; Zn -1.01 -1.68 0.18; Zn 0.84 0.83 1.62; In 0.60 0.83 -2.07; Zn -2.07 0.88 -0.55; F 2.36 0.79 -0.61; Zn 1.79 -1.87 0.31; O -1.52 0.69 -2.38; O -0.94 -1.93 2.21; O 0.34 -3.08 -0.23; O -0.58 1.27 2.84; O -2.93 0.24 1.19; Zn -1.82 -0.21 2.68; O 1.43 2.75 0.97; O 0.77 -1.32 -2.89; O -2.54 -1.93 -0.99", "imaginary_wavenumber_cm⁻¹": 107}, "end": {"it_is": "a fluoride ion", "its_anions": [{"atom": "F", "its_metals_(and_how_many_O_each_has)": "Zn at 1.99 Å (4 O), In at 2.25 Å (6 O), Zn at 2.31 Å (4 O)", "Bader_charge_e": -0.8}]}, "end_over_the_start_eV": {"r²SCAN": 0.78, "HSE06": 1.0, "DD-PBE0": 1.0, "HISS": 1.2, "HSE06, relaxed": 0.99}, "barrier_eV": {"r²SCAN": 0.94, "HSE06": 1.15, "DD-PBE0": 1.15, "HISS": 1.39, "HSE06, relaxed": 1.15}, "barrier's_range_across_methods": {"eV": 0.45, "percent_of_their_mean": 39}, "zero-point_change_eV": -0.07, "rates": {"100 °C": {"prefactor_THz": 170.0, "log10_of_the_rate_per_second": {"r²SCAN": 1.5, "HSE06": -1.3, "DD-PBE0": -1.3, "HISS": -4.5, "HSE06, relaxed": -1.3}, "range_in_decades": 6.1}, "250 °C": {"prefactor_THz": 130.0, "log10_of_the_rate_per_second": {"r²SCAN": 5.1, "HSE06": 3.1, "DD-PBE0": 3.0, "HISS": 0.8, "HSE06, relaxed": 3.1}, "range_in_decades": 4.3}, "400 °C": {"prefactor_THz": 120.0, "log10_of_the_rate_per_second": {"r²SCAN": 7.1, "HSE06": 5.5, "DD-PBE0": 5.5, "HISS": 3.7, "HSE06, relaxed": 5.5}, "range_in_decades": 3.4}}}], "barriers_of_the_other_hops_that_were_found,_in_r²SCAN_at_the_lower_cutoff_eV": [2.0], "notes": ["r²SCAN's search also met a minimum 0.33 eV under the start, with the defect 3.3 Å away and 7 of the atoms moved by over 0.5 Å."]}], "note_on_the_runs": "A run of rough relaxations has up to four, with the time of all and the steps of the longest.", "run_times": ["rough r²SCAN relaxations of a search, in our DFT code, 6 runs (151 atoms): 215 to 1,715 s each on 4 vCPUs (AMD EPYC, Intel Xeon).", "rough r²SCAN bands, with their saddles and descents, in our DFT code, 33 runs (151 atoms): 226 to 3,579 s each on 4 vCPUs (AMD EPYC, Intel Xeon).", "r²SCAN saddle search and single point, in our DFT code, 2 runs (151 atoms): 399 to 612 s each on 8 vCPUs (Intel Xeon).", "single points in HSE06, DD-PBE0, HISS, with the search for lower states, in our DFT code, 4 runs (151 atoms): 37 to 49 s each on one H100.", "HSE06 saddle search and single point, in our DFT code, 2 runs (151 atoms): 23 to 35 s each on one H100.", "r²SCAN relaxation and single point, in our DFT code, 2 runs (151 atoms): 343 to 473 s each on 8 vCPUs (Intel Xeon).", "HSE06 relaxation and single point, in our DFT code, 2 runs (151 atoms): 19 to 22 s each on one H100.", "the whole cell's rough r²SCAN force constants, by finite differences, in our DFT code, 3 runs (151 atoms): 160 to 174 s each on one H100."]}